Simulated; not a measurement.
{"material": "R-3m B₆P(01-12) on Pmc2₁ InGaN₂(100) [wurtzite (11-20)]", "family": "junctions of semiconductors and insulators", "design": {"substrate": "InGaN2", "film": "B6P", "fit": 1}, "method": "One abrupt interface between two stoichiometric slabs in vacuum, at 0 K, with the film strained to the substrate. Indices are on the axes of each space group's standard setting. Each crystal was relaxed beforehand in r²SCAN+rVV10 in VASP. The learned potential PET-MAD ranked its faces and endings, and with D3 chose the arrangement, and but for magnetic metals and some other magnets set the film's thinning and inner displacements and each slab's far face, which DFT holds as they are. r²SCAN+rVV10 in our DFT code (PAW, 480 eV, dipole correction) relaxed up to 6 Å on each side of the interface, and the same atoms of each slab alone, for up to three pairs of endings. The values are those of the pair with the highest work of separation less the cost of its two cuts, which is the potential's less what the bare slabs gain in DFT. Band edges are those of the unstrained bulk crystals in HSE06, plus any spin–orbit shift from r²SCAN in VASP, lined up by the atoms' potentials in each slab's middle, and followed to the interface along any field there.", "check_against_measurements": {"summary": "The valence offsets were compared with published measurements on 103 pairs, whatever face was measured, and the conduction offsets on 40, many of them derived from measured gaps. They were 0.91 and 0.93 eV off (root mean square). Half of the valence offsets were within 0.38 eV, but 19 missed by over 1 eV, and the worst by 3.9 eV. Sorted afterwards, those with a face that is said to be made neutral by a partly filled plane, or with a warning of a field, did no better than predicting no change, and those with a gap of over 6 eV were about 1.2 eV off. The work and the dipole are unchecked. About a fifth of the library was added after this comparison: most of its magnets, ordered alloys and semimetals, every crystal of over 24 atoms, and those with Pr, Nd or a noble gas.", "properties": {"valence offset": {"bar": "missed, with a mean error in a change of 0.92 eV, against a bar of 0.35 and 1.76 for predicting no change", "least_change_taken_as_resolved": "0.95 eV"}, "conduction offset": {"bar": "missed, with a mean error in a change of 0.70 eV, against a bar of 0.35 and 1.42 for predicting no change", "least_change_taken_as_resolved": "0.95 eV"}}}, "warnings": ["Under this face, InGaN₂'s ordered cell has planes with unlike shares of In and Ga, where a random alloy's are alike. So its bare levels and the values belong to this ordering and ending, and needn't be the alloy's.", "InGaN₂ is a small ordered cell, which stands for a crystal whose mixed atoms are usually disordered. Its gap and band edges may differ from a random one's by a few tenths of an eV.", "Nothing tests how far the two crystals would react in time, or whether this interface could be grown. Other faces, endings or oxygen contents can give very different values."], "substrate": {"formula": "InGaN2", "space_group": "Pmc2_1", "lattice_lengths_A": [3.341, 5.848, 5.45], "face": "(100)", "cells_in_the_ending": 1, "outer_planes_before_relaxing": "Ga₂N₂, In₂N₂ at 1.7 Å", "on_the_relaxed_bare_face": "each element's outermost atom lies at a depth of 0.0 Å for N, 0.3 Å for Ga and 1.6 Å for In", "hse06_gap_eV": 1.59, "r2scan_rvv10_gap_without_spin_orbit_coupling_eV": 0.82, "spin_orbit_coupling_included": true, "bare_ionisation_energy_eV": 6.71, "bare_electron_affinity_eV": 5.12}, "film": {"formula": "B6P", "space_group": "R-3m", "lattice_lengths_A": [5.972, 5.972, 11.814], "face": "(01-12)", "cells_in_the_ending": 1, "outer_planes_before_relaxing": "B₃, P at 0.7 Å, B₃ at 1.1 Å, B₃ at 1.7 Å", "on_the_relaxed_bare_face": "each element's outermost atom lies at a depth of 0.0 Å for B and 0.4 Å for P", "note": "The lattice lengths are the unstrained crystal's, and the bare levels the strained film's.", "hse06_gap_eV": 3.2, "r2scan_rvv10_gap_without_spin_orbit_coupling_eV": 2.64, "spin_orbit_coupling_included": false, "bare_ionisation_energy_eV": 6.68, "bare_electron_affinity_eV": 3.47}, "fit": "1 cell of B₆P(01-12) on 1 of InGaN₂(100), with [01-1-1] along [001], in 31.9 Å² and 126 atoms; the film is strained by +4.1% and −2.1% in the plane and −0.2% along its normal", "values": {"valence_offset_eV": 0.35, "conduction_offset_eV": 1.96, "work_of_separation_J_per_m2": 3.41, "shortest_distance_across_A": 1.51, "interface_dipole_eV": 0.31, "alignment": "staggered (type II), with the lower conduction edge in InGaN₂ and the higher valence edge in B₆P"}, "standard_errors": {}, "definitions": {"valence_offset_eV": "The film's valence edge less the substrate's.", "conduction_offset_eV": "The film's conduction edge less the substrate's.", "work_of_separation_J_per_m2": "The energy to part the interface into two relaxed slabs, with the film still strained.", "shortest_distance_across_A": "The shortest distance between an atom of the substrate and one of the film.", "interface_dipole_eV": "How far joining raises the film's levels against the substrate's, from where a common vacuum level puts them."}, "search": ["the learned potential PET-MAD, with D3's dispersion, relaxed 32 placings of 2 pairs of endings, and has a work of separation of 3.65 J/m² for this one", "InGaN₂ ends, before relaxing and in one cell of its face, in Ga₂N₂, In₂N₂ at 1.7 Å", "B₆P ends, before relaxing and in one cell of its face, in B₃, P at 0.7 Å, B₃ at 1.1 Å, B₃ at 1.7 Å", "InGaN₂'s indices are on its ordered cell's axes, and its (100) is the (11-20) face of its parent wurtzite"], "other_endings": ["in the same DFT with InGaN₂ ending in In₂N₂, Ga₂N₂ at 1.7 Å, which ranks 0.39 J/m² behind: valence offset +0.46 eV, conduction offset +2.07 eV, dipole +1.61 eV and work of separation 3.02 J/m², with a bare ionisation energy of 5.53 eV for InGaN₂ and B–N nearest across (its joined cell's furthest atom, of In, moved 0.59 Å)"], "bonding": "shortest distance across 1.51 Å (B–N, the film's atom first); contacts within 1.17 times their covalent radii and 0.7 Å of both atoms' shortest: B–N 6.3 per nm² at 1.51–1.55 Å, B–Ga 3.1 per nm² at 2.01 Å, P–Ga 3.1 per nm² at 2.44 Å", "structure": {"cell_A": [[5.45, 0.0, 0.0], [0.0, 5.848, 0.0], [0.0, 0.0, 56.0]], "symbols": "In In N N Ga Ga N N In In N N Ga Ga N N In In N N Ga Ga N N In In N N Ga Ga N N In In N N Ga Ga N N In In N N Ga Ga N N In In N N Ga Ga N N B B B P B B B B B B P B B B B B B P B B B B B B P B B B B B B P B B B B B B P B B B B B B P B B B B B B P B B B B B B P B B B B B B P B B B", "substrate_atoms": 56, "positions_from_the_learned_potential_A": [[0.11, 4.96, 7.47], [2.84, 0.89, 7.47], [2.16, 4.76, 7.36], [4.89, 1.09, 7.36], [2.73, 3.87, 8.98], [0.0, 1.98, 8.98], [4.67, 3.75, 8.97], [1.95, 2.1, 8.97], [0.0, 4.83, 10.68], [2.73, 1.01, 10.68], [2.18, 4.77, 10.68], [4.9, 1.08, 10.68], [2.73, 3.86, 12.34], [0.01, 1.99, 12.34], [4.68, 3.76, 12.34], [1.95, 2.09, 12.34], [0.0, 4.84, 14.01], [2.73, 1.01, 14.01], [2.17, 4.77, 14.01], [4.9, 1.08, 14.01], [2.73, 3.86, 15.68], [0.01, 1.99, 15.68], [4.68, 3.76, 15.68], [1.95, 2.09, 15.68], [0.0, 4.84, 17.35], [2.73, 1.01, 17.35], [2.17, 4.77, 17.35], [4.9, 1.08, 17.35], [2.73, 3.86, 19.02], [0.01, 1.99, 19.02], [4.68, 3.76, 19.02], [1.95, 2.09, 19.02], [0.0, 4.84, 20.69], [2.73, 1.01, 20.69], [2.17, 4.77, 20.69], [4.9, 1.08, 20.69], [2.73, 3.86, 22.36], [0.01, 1.99, 22.36], [4.68, 3.76, 22.36], [1.95, 2.09, 22.36], [0.0, 4.84, 24.03], [2.73, 1.01, 24.03], [2.17, 4.77, 24.03], [4.9, 1.08, 24.03], [2.74, 3.85, 25.62], [0.02, 1.97, 25.69], [4.68, 3.75, 25.73], [1.97, 2.08, 25.76], [5.38, 4.8, 27.46], [2.76, 1.08, 27.5], [2.08, 4.9, 27.11], [4.92, 1.03, 27.36], [2.57, 4.03, 28.68], [0.06, 1.88, 28.99], [4.53, 3.55, 29.03], [1.95, 2.2, 29.19], [4.5, 3.61, 48.64], [0.44, 4.42, 48.52], [0.44, 2.8, 48.52], [3.29, 0.68, 48.29], [4.42, 5.07, 47.76], [4.41, 2.15, 47.76], [1.64, 3.61, 47.45], [3.42, 3.61, 47.29], [0.62, 2.18, 46.95], [0.62, 5.04, 46.95], [1.74, 0.69, 46.64], [4.56, 2.68, 46.07], [4.55, 4.54, 46.06], [0.63, 3.61, 45.94], [2.56, 0.69, 44.92], [4.07, 1.62, 44.81], [4.07, 5.6, 44.81], [1.51, 3.61, 44.23], [2.57, 2.06, 43.88], [2.57, 5.16, 43.88], [5.19, 0.69, 43.59], [1.55, 0.69, 43.4], [4.17, 5.16, 43.11], [4.17, 2.06, 43.11], [5.23, 3.61, 42.76], [2.67, 5.61, 42.18], [2.67, 1.61, 42.18], [4.2, 0.68, 42.06], [0.64, 3.61, 41.05], [2.17, 4.54, 40.93], [2.17, 2.68, 40.93], [5.06, 0.69, 40.35], [0.66, 4.98, 40.0], [0.67, 2.24, 40.0], [3.28, 3.61, 39.71], [5.1, 3.61, 39.52], [2.27, 2.24, 39.23], [2.27, 4.98, 39.23], [3.33, 0.68, 38.88], [0.77, 2.68, 38.29], [0.77, 4.53, 38.29], [2.29, 3.61, 38.18], [4.19, 0.69, 37.17], [0.27, 1.61, 37.05], [0.26, 5.61, 37.05], [3.16, 3.61, 36.46], [4.21, 2.06, 36.11], [4.21, 5.16, 36.11], [1.38, 0.69, 35.83], [3.2, 0.69, 35.63], [0.37, 5.16, 35.35], [0.37, 2.06, 35.34], [1.43, 3.61, 35.0], [4.32, 5.61, 34.42], [4.31, 1.61, 34.42], [0.37, 0.68, 34.3], [2.3, 3.6, 33.29], [3.83, 4.54, 33.18], [3.82, 2.69, 33.18], [1.24, 0.68, 32.58], [2.32, 5.0, 32.24], [2.32, 2.2, 32.26], [4.95, 3.6, 31.98], [1.32, 3.6, 31.78], [3.93, 2.21, 31.51], [3.94, 5.01, 31.48], [5.01, 0.7, 31.05], [2.43, 2.67, 30.58], [2.46, 4.47, 30.63], [4.04, 3.62, 30.46]], "relaxed_positions_A": [[0.11, 4.96, 7.47], [2.84, 0.89, 7.47], [2.16, 4.76, 7.36], [4.89, 1.09, 7.36], [2.73, 3.87, 8.98], [0.0, 1.98, 8.98], [4.67, 3.75, 8.97], [1.95, 2.1, 8.97], [0.0, 4.83, 10.68], [2.73, 1.01, 10.68], [2.18, 4.77, 10.68], [4.9, 1.08, 10.68], [2.73, 3.86, 12.34], [0.01, 1.99, 12.34], [4.68, 3.76, 12.34], [1.95, 2.09, 12.34], [0.0, 4.84, 14.01], [2.73, 1.01, 14.01], [2.17, 4.77, 14.01], [4.9, 1.08, 14.01], [2.73, 3.86, 15.68], [0.01, 1.99, 15.68], [4.68, 3.76, 15.68], [1.95, 2.09, 15.68], [0.0, 4.84, 17.35], [2.73, 1.01, 17.35], [2.17, 4.77, 17.35], [4.9, 1.08, 17.35], [2.73, 3.86, 19.02], [0.01, 1.99, 19.02], [4.68, 3.76, 19.02], [1.95, 2.09, 19.02], [0.0, 4.84, 20.69], [2.73, 1.01, 20.69], [2.17, 4.77, 20.69], [4.9, 1.08, 20.69], [2.73, 3.86, 22.36], [0.01, 1.99, 22.36], [4.68, 3.76, 22.36], [1.95, 2.09, 22.36], [0.0, 4.84, 24.03], [2.73, 1.01, 24.03], [2.17, 4.77, 24.03], [4.9, 1.08, 24.03], [2.74, 3.85, 25.62], [0.02, 1.97, 25.7], [4.68, 3.75, 25.73], [1.97, 2.08, 25.75], [5.38, 4.79, 27.46], [2.75, 1.1, 27.5], [2.08, 4.92, 27.09], [4.91, 1.03, 27.35], [2.54, 4.07, 28.69], [0.06, 1.88, 28.99], [4.53, 3.56, 29.03], [1.95, 2.21, 29.19], [4.51, 3.62, 48.67], [0.45, 4.43, 48.55], [0.45, 2.81, 48.56], [3.3, 0.69, 48.32], [4.43, 5.07, 47.79], [4.42, 2.16, 47.8], [1.65, 3.62, 47.49], [3.43, 3.62, 47.32], [0.63, 2.19, 46.99], [0.63, 5.05, 46.98], [1.75, 0.69, 46.67], [4.57, 2.69, 46.1], [4.57, 4.54, 46.09], [0.64, 3.62, 45.97], [2.57, 0.69, 44.96], [4.08, 1.62, 44.84], [4.08, 5.61, 44.84], [1.52, 3.61, 44.26], [2.58, 2.06, 43.91], [2.58, 5.17, 43.91], [5.2, 0.69, 43.63], [1.56, 0.69, 43.43], [4.18, 5.17, 43.15], [4.18, 2.06, 43.14], [5.24, 3.61, 42.79], [2.68, 5.61, 42.21], [2.68, 1.61, 42.21], [4.21, 0.69, 42.09], [0.65, 3.62, 41.08], [2.18, 4.54, 40.96], [2.18, 2.69, 40.96], [5.07, 0.69, 40.38], [0.67, 4.99, 40.03], [0.68, 2.25, 40.03], [3.29, 3.62, 39.74], [5.11, 3.62, 39.55], [2.28, 2.24, 39.26], [2.28, 4.99, 39.26], [3.34, 0.69, 38.91], [0.78, 2.69, 38.33], [0.78, 4.54, 38.32], [2.3, 3.61, 38.21], [4.2, 0.69, 37.2], [0.28, 1.62, 37.08], [0.27, 5.61, 37.08], [3.17, 3.62, 36.5], [4.22, 2.06, 36.14], [4.22, 5.17, 36.15], [1.39, 0.69, 35.86], [3.21, 0.69, 35.66], [0.38, 5.17, 35.38], [0.38, 2.06, 35.38], [1.44, 3.61, 35.02], [4.33, 5.61, 34.45], [4.32, 1.62, 34.45], [0.39, 0.69, 34.32], [2.3, 3.61, 33.31], [3.83, 4.55, 33.19], [3.82, 2.69, 33.2], [1.25, 0.68, 32.6], [2.33, 5.01, 32.26], [2.32, 2.2, 32.27], [4.95, 3.61, 31.99], [1.32, 3.6, 31.81], [3.93, 2.21, 31.52], [3.94, 5.01, 31.49], [5.01, 0.7, 31.06], [2.44, 2.68, 30.58], [2.46, 4.48, 30.65], [4.04, 3.62, 30.46]], "largest_force_eV_per_A": 0.03}, "run_times": ["structure search with the learned potential PET-MAD and D3 (126 atoms): 296 s on 16 vCPUs (AMD EPYC).", "r²SCAN+rVV10 potentials and edges of a bulk crystal in our DFT code, 2 runs (8 to 14 atoms): 3 to 4 s each on 16 vCPUs (AMD EPYC).", "HSE06 band edges of a bulk crystal in our DFT code, 2 runs (8 to 14 atoms): 8 to 22 s each on 16 vCPUs (AMD EPYC).", "r²SCAN+rVV10 relaxation of a slab in our DFT code, 5 runs (56 to 126 atoms): 69 to 239 s each on 16 vCPUs (AMD EPYC, Intel Xeon).", "r²SCAN+rVV10 single point of a slab in our DFT code, 5 runs (56 to 126 atoms): 23 to 153 s each on 16 vCPUs (AMD EPYC, Intel Xeon)."]}